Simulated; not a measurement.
{"material": "amorphous Si₅₆Ta₂₂Y₂₂ oxynitride with 23% N", "family": "silicate, aluminate and oxynitride glasses", "design": {"Al": 0, "Mg": 0, "Sr": 0, "La": 0, "Y": 22, "Sc": 0, "Ta": 22, "Ti": 0, "nitrogen": 23}, "nominal_atomic_percent": {"Si": 20.05, "Ta": 7.88, "Y": 7.88, "O": 49.44, "N": 14.77}, "method": "One small cell of this glass, which a learned potential quenched from the melt. r²SCAN in the DFT code relaxed the atoms without spin, in a cell whose volume the potential had set, and HSE06 was run on the result. A gap lies between a cell's highest filled and lowest empty levels at Γ, so tail and defect states count. The formation energy is from the elements' crystals and O₂ and N₂ molecules, with no correction. The quench is many orders of magnitude faster than any real melt's, and the glass has no hydrogen or pores, so a deposited film may be denser or lighter. This composition may crystallise, unmix or lose nitrogen when it is really melted.", "check_against_measurements": "None of these values has been checked against measurements.", "atoms_in_the_cell": {"N": 11, "O": 40, "Si": 15, "Ta": 7, "Y": 6}, "shows_crystalline_order": false, "formation_energy_ev_per_atom": -2.62, "r2scan_gap_ev": 2.887, "hse06_gap_ev": 3.816, "relaxation": {"converged": true, "steps": 8, "energy_change_ev": -0.228, "largest_force_left_ev_per_angstrom": 0.025}, "structure_from_the_learned_potential": {"cubic_cell_side_angstrom": 10.257, "positions_angstrom": {"N": [[9.629, 3.929, 9.986], [0.551, 3.92, 2.172], [6.979, 5.601, 9.845], [5.082, 6.248, 5.55], [2.522, 6.373, 3.12], [9.798, 1.579, 7.794], [5.903, 4.441, 7.613], [2.83, 8.836, 4.621], [0.134, 8.818, 1.147], [1.303, 6.028, 0.844], [1.594, 0.806, 2.661]], "O": [[5.759, 9.77, 1.146], [2.43, 9.976, 9.523], [4.91, 9.262, 9.164], [6.185, 3.388, 3.806], [0.897, 5.97, 8.115], [1.002, 0.088, 5.872], [7.695, 4.08, 1.727], [0.575, 1.3, 0.086], [5.392, 7.243, 2.594], [5.06, 3.982, 1.589], [8.646, 10.165, 5.966], [9.784, 2.012, 4.969], [9.283, 7.322, 9.462], [6.506, 0.14, 3.624], [2.195, 3.7, 9.971], [8.546, 5.614, 7.593], [2.275, 2.631, 6.872], [7.594, 7.39, 5.256], [3.455, 5.217, 7.702], [6.443, 1.73, 1.555], [8.803, 9.217, 3.474], [3.269, 10.093, 7.172], [6.474, 7.19, 7.66], [6.44, 0.829, 7.986], [3.959, 6.262, 0.458], [9.04, 1.391, 2.377], [9.84, 7.857, 6.872], [4.413, 1.968, 9.58], [7.377, 2.92, 9.604], [1.874, 3.11, 4.252], [2.166, 6.48, 5.881], [2.912, 8.479, 1.46], [0.392, 7.271, 4.236], [7.788, 8.461, 1.134], [7.979, 0.508, 10.244], [2.894, 7.703, 8.202], [9.173, 6.474, 1.865], [3.523, 1.192, 5.094], [5.637, 8.977, 5.727], [4.063, 3.887, 5.446]], "Si": [[2.891, 2.728, 5.415], [2.321, 6.371, 7.47], [7.954, 4.298, 0.126], [4.717, 4.954, 6.567], [6.112, 7.463, 6.052], [9.911, 0.992, 6.226], [0.893, 4.341, 0.438], [2.747, 6.826, 1.38], [2.624, 10.132, 5.643], [2.093, 7.354, 4.515], [6.379, 3.204, 2.232], [9.2, 7.737, 0.779], [3.442, 9.175, 8.514], [9.688, 6.699, 8.022], [6.979, 5.642, 8.12]], "Ta": [[0.42, 2.156, 3.227], [9.124, 8.404, 5.108], [7.677, 0.039, 2.095], [5.921, 0.814, 9.78], [9.185, 1.914, 9.513], [0.508, 5.794, 2.621], [1.505, 9.963, 1.088]], "Y": [[4.816, 5.293, 3.511], [6.444, 0.71, 5.811], [2.188, 1.849, 8.779], [4.696, 9.134, 3.232], [4.59, 4.27, 9.703], [5.843, 7.572, 0.425]]}}, "structure_relaxed_by_dft": {"cubic_cell_side_angstrom": 10.257, "positions_angstrom": {"N": [[9.611, 3.895, 9.973], [0.511, 3.922, 2.158], [6.956, 5.567, 9.859], [5.113, 6.251, 5.537], [2.54, 6.406, 3.105], [9.875, 1.57, 7.793], [5.878, 4.456, 7.637], [2.866, 8.845, 4.626], [0.141, 8.817, 1.213], [1.334, 6.008, 0.864], [1.546, 0.814, 2.674]], "O": [[5.764, 9.76, 1.138], [2.405, 9.987, 9.525], [4.898, 9.282, 9.164], [6.174, 3.408, 3.783], [0.907, 5.99, 8.127], [1.01, 0.07, 5.865], [7.705, 4.026, 1.722], [0.518, 1.276, 0.104], [5.379, 7.262, 2.578], [5.09, 4.015, 1.564], [8.68, 10.146, 5.959], [9.792, 2.019, 4.977], [9.316, 7.306, 9.494], [6.482, 0.161, 3.621], [2.175, 3.672, 9.995], [8.555, 5.603, 7.621], [2.27, 2.653, 6.859], [7.619, 7.399, 5.256], [3.444, 5.233, 7.672], [6.414, 1.725, 1.534], [8.744, 9.207, 3.465], [3.25, 10.132, 7.184], [6.487, 7.173, 7.672], [6.455, 0.815, 7.998], [3.956, 6.294, 0.438], [8.981, 1.403, 2.418], [9.808, 7.827, 6.871], [4.44, 1.959, 9.593], [7.372, 2.87, 9.606], [1.863, 3.108, 4.248], [2.157, 6.502, 5.865], [2.921, 8.512, 1.456], [0.407, 7.292, 4.215], [7.796, 8.447, 1.127], [7.98, 0.485, 10.247], [2.908, 7.724, 8.169], [9.197, 6.453, 1.862], [3.508, 1.198, 5.077], [5.663, 8.987, 5.768], [4.077, 3.885, 5.442]], "Si": [[2.892, 2.74, 5.409], [2.318, 6.388, 7.46], [7.938, 4.26, 0.129], [4.717, 4.963, 6.56], [6.13, 7.465, 6.078], [9.94, 0.991, 6.221], [0.864, 4.317, 0.434], [2.772, 6.856, 1.388], [2.635, 10.141, 5.646], [2.112, 7.374, 4.5], [6.37, 3.205, 2.214], [9.211, 7.728, 0.805], [3.424, 9.206, 8.515], [9.69, 6.696, 8.032], [6.986, 5.623, 8.142]], "Ta": [[0.402, 2.172, 3.219], [9.15, 8.393, 5.083], [7.666, 0.054, 2.112], [5.938, 0.828, 9.792], [9.162, 1.883, 9.496], [0.548, 5.783, 2.62], [1.492, 9.97, 1.096]], "Y": [[4.841, 5.279, 3.494], [6.487, 0.692, 5.847], [2.105, 1.832, 8.748], [4.681, 9.15, 3.191], [4.576, 4.272, 9.704], [5.853, 7.576, 0.406]]}}, "run_times": ["a learned potential's quench at 7 K/ps in LAMMPS, 4 melts to a run, 4 runs (399 to 400 atoms): 2,716 to 3,638 s each on 4 vCPUs (AMD EPYC, Intel Xeon).", "a learned potential's quench of 6 small cells in LAMMPS (78 atoms): 240 s on 4 vCPUs (AMD EPYC).", "r²SCAN relaxation, 6 runs (78 to 81 atoms): 41 to 125 s each on 16 vCPUs (AMD EPYC, Intel Xeon).", "r²SCAN single point, 6 runs (78 to 81 atoms): 5 to 12 s each on 16 vCPUs (AMD EPYC).", "HSE06 single point, 6 runs (78 to 81 atoms): 12 to 26 s each on 16 vCPUs (AMD EPYC)."]}